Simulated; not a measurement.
{"series": "The (110) films of CoSi2 (fluorite), with N on the upper face", "what_changes": "the thickness", "about": "These values are gathered from the members' own records, and the series may have further members that aren't given here. A pair of members is compared in the methods that have both. The methods disagree on it if two put it in opposite orders, each by more than any stated margin, and it's otherwise too close to tell if one is within that margin. Signs are counted likewise. A percentage is null where the mean size is within the margin. Agreement between methods doesn't show that they're right.", "quantities": [{"quantity": "the ballistic conductance per area along [1-10], in 1/(fΩ m²)", "methods_and_checks": ["Plane-wave DFT in VASP, for perfect, free-standing cuts through the crystal, relaxed in r²SCAN, and scaled to each other method's lattice. The cover has one atom in each repeat of the bare film, or 5.0 per nm². It's perfectly ordered, so it changes the bands but scatters nothing. Its atoms lie 3.8 Å apart, in rows that are 5.3 Å apart and run at 0° to [1-10] and 90° to [001]. Sizes are nominal. The ballistic conductance counts the open channels at 300 K, and isn't a resistivity. It hasn't been checked against measurements."], "members": [{"member": "0.75 nm, of Co4NSi8", "r²SCAN": 0.507, "PBEsol": 0.538, "RPBE": 0.505}, {"member": "1.13 nm, of Co6NSi12", "note": "In r²SCAN the cover is unstable to its molecules at this coverage.", "r²SCAN": 0.478, "PBEsol": 0.494, "RPBE": 0.482}], "agreement": {"margin": 0.02, "all methods": {"on_each_member's_sign": {"agree": 2, "disagree": 0}, "on_each_pair's_order": {"agree": 1, "disagree": 0}}, "PBEsol against r²SCAN": {"on_each_member's_sign": {"agree": 2, "disagree": 0}, "on_each_pair's_order": {"agree": 1, "disagree": 0}, "mean_difference": 0.0235, "mean_absolute_difference_as_percent_of_the_mean_size": 4.8, "mean_absolute_difference_in_changes_between_members_as_percent_of_their_mean_size": 51.7}, "RPBE against r²SCAN": {"on_each_member's_sign": {"agree": 2, "disagree": 0}, "on_each_pair's_order": {"agree": 1, "disagree": 0}, "mean_difference": 0.001, "mean_absolute_difference_as_percent_of_the_mean_size": 0.6, "mean_absolute_difference_in_changes_between_members_as_percent_of_their_mean_size": 20.7}}}, {"quantity": "the ballistic conductance per area along [001], in 1/(fΩ m²)", "methods_and_checks": ["Plane-wave DFT in VASP, for perfect, free-standing cuts through the crystal, relaxed in r²SCAN, and scaled to each other method's lattice. The cover has one atom in each repeat of the bare film, or 5.0 per nm². It's perfectly ordered, so it changes the bands but scatters nothing. Its atoms lie 3.8 Å apart, in rows that are 5.3 Å apart and run at 0° to [1-10] and 90° to [001]. Sizes are nominal. The ballistic conductance counts the open channels at 300 K, and isn't a resistivity. It hasn't been checked against measurements."], "members": [{"member": "0.75 nm, of Co4NSi8", "r²SCAN": 0.433, "PBEsol": 0.45, "RPBE": 0.436}, {"member": "1.13 nm, of Co6NSi12", "note": "In r²SCAN the cover is unstable to its molecules at this coverage.", "r²SCAN": 0.385, "PBEsol": 0.412, "RPBE": 0.411}], "agreement": {"margin": 0.02, "all methods": {"on_each_member's_sign": {"agree": 2, "disagree": 0}, "on_each_pair's_order": {"agree": 1, "disagree": 0}}, "PBEsol against r²SCAN": {"on_each_member's_sign": {"agree": 2, "disagree": 0}, "on_each_pair's_order": {"agree": 1, "disagree": 0}, "mean_difference": 0.022, "mean_absolute_difference_as_percent_of_the_mean_size": 5.4, "mean_absolute_difference_in_changes_between_members_as_percent_of_their_mean_size": 20.8}, "RPBE against r²SCAN": {"on_each_member's_sign": {"agree": 2, "disagree": 0}, "on_each_pair's_order": {"agree": 1, "disagree": 0}, "mean_difference": 0.0145, "mean_absolute_difference_as_percent_of_the_mean_size": 3.5, "mean_absolute_difference_in_changes_between_members_as_percent_of_their_mean_size": 47.9}}}, {"quantity": "the adsorption energy over half a molecule, in eV", "methods_and_checks": ["Plane-wave DFT in VASP, for perfect, free-standing cuts through the crystal, relaxed in r²SCAN, and scaled to each other method's lattice. The cover has one atom in each repeat of the bare film, or 5.0 per nm². It's perfectly ordered, so it changes the bands but scatters nothing. Its atoms lie 3.8 Å apart, in rows that are 5.3 Å apart and run at 0° to [1-10] and 90° to [001]. Sizes are nominal. The ballistic conductance counts the open channels at 300 K, and isn't a resistivity. It hasn't been checked against measurements."], "members": [{"member": "0.75 nm, of Co4NSi8", "r²SCAN": -0.06, "PBEsol": -0.04, "RPBE": 0.26}, {"member": "1.13 nm, of Co6NSi12", "note": "In r²SCAN the cover is unstable to its molecules at this coverage.", "r²SCAN": 0.02, "PBEsol": 0.02, "RPBE": 0.32}], "agreement": {"margin": 0.03, "all methods": {"on_each_member's_sign": {"agree": 0, "disagree": 1, "too_close_to_tell": 1}, "on_each_pair's_order": {"agree": 1, "disagree": 0}}, "PBEsol against r²SCAN": {"on_each_member's_sign": {"agree": 1, "disagree": 0, "too_close_to_tell": 1}, "on_each_pair's_order": {"agree": 1, "disagree": 0}, "mean_difference": 0.01, "mean_absolute_difference_as_percent_of_the_mean_size": 25.0, "mean_absolute_difference_in_changes_between_members_as_percent_of_their_mean_size": 25.0}, "RPBE against r²SCAN": {"on_each_member's_sign": {"agree": 0, "disagree": 1, "too_close_to_tell": 1}, "on_each_pair's_order": {"agree": 1, "disagree": 0}, "mean_difference": 0.31, "mean_absolute_difference_as_percent_of_the_mean_size": 775.0, "mean_absolute_difference_in_changes_between_members_as_percent_of_their_mean_size": 25.0}}}]}